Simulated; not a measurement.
{"formula": "La3NiGaS7", "space_group": "P6_3", "property": "effective masses", "method": {"name": "r²SCAN without spin–orbit coupling or phonons, as the bare bands' conductivity masses, averaged over each edge's carriers at 300 K", "program": "The DFT code and BoltzTraP2 26.3.1"}, "notes": ["A carrier's mass is the harmonic mean over directions.", "The distance to the next band is the least at one k-point, among the states within 0.1 eV of the edge.", "The moments are held in their order, which a real crystal may have lost at 300 K. Another order, even of nearly the same energy, can halve or double a heavy mass.", "The remaining notes are on the crystal's structure and ground state.", "r²SCAN can choose the wrong magnetic order, or give one to a crystal that really has none."], "caution": "Some of these results are doubtful; see the notes after them.", "values": {"electron_mass_mₑ": 5.4, "electron_masses_by_direction_mₑ": {"in the ab plane": 9.3, "along c": 2.9}, "electron_density_of_states_mass_mₑ": 6.0, "effective_density_of_conduction_states_at_300_K_per_cm3": 3.7e+20, "conduction_bottom_at": "L", "distance_to_the_next_conduction_band_of_its_spin_eV": 0.01, "hole_mass_mₑ": 4.1, "hole_masses_by_direction_mₑ": {"in the ab plane": 4.5, "along c": 3.5}, "hole_density_of_states_mass_mₑ": 9.6, "effective_density_of_valence_states_at_300_K_per_cm3": 7.4e+20, "valence_top_at": "M", "distance_to_the_next_valence_band_of_its_spin_eV": 0.0}, "structure": {"cell": {"a": 10.135, "c": 6.134}, "sites": [["La", "6c", 0.146, 0.3736, 0], ["Ni", "2a", 0, 0, 0.3056], ["Ga", "2b", "1/3", "2/3", 0.4215], ["S", "2b", "1/3", "2/3", 0.7862], ["S", "6c", 0.0889, 0.2229, 0.5646], ["S", "6c", 0.0966, 0.5763, 0.2766]], "relaxed_in": "r²SCAN", "starting_structure": "a guess, made by putting other elements into a known structure and scaling its cell"}, "ground_state": {"method": "r²SCAN", "program": "dft", "energy_above_hull_meV_per_atom": 0, "magnetic_order": "antiferromagnetic"}, "notes_on_the_results": {"notes": ["HSE06 puts the valence top at Γ, so the holes' masses may differ from these.", "The gap of these bands, 1.66 eV, is well under HSE06's, 2.93, but HSE06 can overstate the gaps of such compounds, so either may be the nearer.", "The remaining notes are on the crystal's structure and ground state.", "Without a U, the gap in r²SCAN of a compound with moments on an open d shell can be several times too narrow."], "on_the_method": {"known_error": "We have no test on magnets or on bands as narrow as its electrons' and holes', whose masses depend strongly on the functional, and whose real carriers often hop as small polarons."}}, "run_times": {"this_property": ["r²SCAN single point with band energies, 7 runs (24 atoms, 96 k-points, spin-polarised): from 27 s (bands at 1 k-point) to 4.0 min (bands at 320 k-points) on 16 vCPUs (AMD EPYC), summing to 15 min.", "BoltzTraP2, band interpolation and Boltzmann transport (24 atoms, 14 bands, 426 irreducible k-points): 14 s on 4 vCPUs (AMD EPYC).", "Together these used 4.1 vCPU-hours."]}}